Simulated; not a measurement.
{"formula": "LiAc2RuO6", "space_group": "P2_1/c", "property": "magnetic ground state among collinear orders", "method": {"name": "r²SCAN", "program": "dft", "known_error": "On insulators without a U in our tests, it told rightly whether a magnet has a net moment or is an antiferromagnet in 124 of 135, missed measured ordered moments by 0.4 μB on average, and gave an order to 9 of 22 that really have none."}, "notes": ["The moments are spins alone, and a site's is that within a sphere whose radius is about 0.4 of its atom's shortest bond. That holds only a third to three quarters of a 4d or 5d ion's spin.", "A label such as O1 counts that element's sites, in the structure's order.", "The values with spin–orbit coupling rest on a further run, with no atom moved and the spins started along c. All the others leave it out.", "The magnetic orders were compared without spin–orbit coupling, which is strong on Ru, and can change which is lowest."], "caution": "Some of these results are doubtful; see the notes after them.", "values": {"magnetic_order": "antiferromagnetic", "kind_of_order_is_decided_in_this_method": true, "net_moment_μB_per_formula_unit": 0.0, "site_moments_μB": {"Ru": [1.55, -1.55], "O1": [0.12, -0.12], "O2": [0.12, -0.12], "O3": [0.11, -0.11]}, "with_spin_orbit": {"sizes_of_spin_moments_μB": {"Ru": 1.54}}, "without_it_on_the_same_k_points": {"sizes_of_spin_moments_μB": {"Ru": 1.55}}, "list_of_orders": [{"order": "the ground state's order (spins opposed in all of the Ru–Ru pairs at 5.61 Å, half at 5.64 Å and all at 5.68 Å)", "energy_meV_per_magnetic_atom": -32}, {"order": "spins opposed in none of the Ru–Ru pairs at 5.61 Å, all at 5.64 Å and none at 5.68 Å", "energy_meV_per_magnetic_atom": -29}, {"order": "spins opposed in all of the Ru–Ru pairs at 5.61 Å, half at 5.64 Å and none at 5.68 Å", "energy_meV_per_magnetic_atom": -25}, {"order": "spins opposed in none of the Ru–Ru pairs at 5.61 Å, half at 5.64 Å and all at 5.68 Å", "energy_meV_per_magnetic_atom": -22}, {"order": "parallel spins", "energy_meV_per_magnetic_atom": 0}]}, "structure": {"cell": {"a": 5.678, "b": 5.602, "c": 9.76, "beta": 125.5}, "sites": [["Li", "2a", 0, 0, 0], ["Ac", "4e", 0.2517, 0.0091, 0.7494], ["Ru", "2d", 0.5, 0, 0.5], ["O", "4e", 0.2031, 0.0027, 0.2582], ["O", "4e", 0.2773, 0.7322, 0.0291], ["O", "4e", 0.2992, 0.2453, 0.0291]], "relaxed_in": "r²SCAN", "starting_structure": "a guess, made by putting other elements into another crystal's structure, and relaxing or resizing it with learned potentials"}, "ground_state": {"method": "r²SCAN", "program": "dft", "energy_above_hull_meV_per_atom": 0}, "notes_on_the_results": {"notes": ["By their coarse meshes of k-points, the list's energies can be several meV off.", "Spins are opposed in all of the Ru–Ru pairs at 5.60 Å and in half at 5.63 Å. The spins form alternating (1 1 −1) layers, 4.0 Å apart.", "This is the lowest state found from nine collinear starts. The list's distances and energies, per Ru, are from rougher runs with fewer k-points, on the structure relaxed from parallel spins. With the two compared states relaxed and with the full k-points, this state lies 32 meV per Ru below parallel spins. The list leaves out further states, from −15.1 up.", "In its magnetic order, a distortion shifts atoms by up to 0.01 Å, which is averaged out in the structure that is given.", "Without a U, the gap in r²SCAN of a compound with moments on an open d shell can be several times too narrow."]}}